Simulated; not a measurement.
{"material": "Cmcm ScGe₂(021) on Pnma Sn₂S₃(101)", "family": "metals on semiconductors and insulators", "design": {"substrate": "Sn2S3", "film": "ScGe2", "fit": 1}, "method": "One abrupt interface between two stoichiometric slabs in vacuum, at 0 K, with the film strained to the substrate. Indices are on the axes of each space group's standard setting. Each crystal was relaxed beforehand in r²SCAN+rVV10 in VASP. The learned potential PET-MAD ranked its faces and endings, and with D3 chose the arrangement, and but for magnetic metals and some other magnets set the film's thinning and inner displacements and each slab's far face, which DFT holds as they are. r²SCAN+rVV10 in our DFT code (PAW, 480 eV, dipole correction) relaxed up to 6 Å on each side of the interface, and the same atoms of each slab alone, for up to three pairs of endings. The values are those of the pair with the highest work of separation less the cost of its two cuts, which is the potential's less what the bare slabs gain in DFT. Band edges are those of the unstrained bulk crystals in HSE06, plus any spin–orbit shift from r²SCAN in VASP, lined up by the atoms' potentials in each slab's middle, and followed to the interface along any field there.", "check_against_measurements": {"summary": "The barriers were compared with published measurements on 249 pairs, whatever face was measured and with a pair's two barriers related by its measured gap, and were 0.45 eV off for electrons and 0.53 for holes (root mean square), with the largest misses on wide gaps. Their differences between two substrates under one metal beat predicting none, though for electrons only narrowly without the gaps of over 5 eV, but those between two metals on one substrate didn't: they were 0.44 eV off against 0.38, though 70% of those measured at 0.2 eV or more had the right sign. The works were compared with those of 62 pairs, mostly from liquid drops on ceramics or glass and then raised by 28% (the median by which the solid metals' calculated surface energies exceed their liquids' measured surface tensions), and were 0.76 J/m² too high on average, most of all on nitrides, SiC and diamond, and their differences were worse than predicting none (1.04 against 0.54 J/m²). The dipole is unchecked. Where two metals' barriers were calculated to differ by 0.65 eV or more, the measured difference was typically a third of that, so a ranking of metals is the calculation's, and may not hold in real contacts. The 25 electron barriers that were calculated at 0.6 eV or less, with 1.5 eV or more for holes, were 0.5 eV too low on average. About a fifth of the library was added after this comparison: most of its magnets, ordered alloys and semimetals, every crystal of over 24 atoms, and those with Pr, Nd or a noble gas. Eleven electron barriers with those metals, seven of them Cr's, were then 0.77 eV off, or 0.43 without Cr on BN, which was 2.2 eV too low. Three more were stopped unfinished.", "properties": {"electron barrier": {"bar": "missed, with an error in a change of substrate of 0.63 eV, against a bar of 0.40 and 1.31 for predicting no change", "least_change_taken_as_resolved": "0.65 eV"}, "hole barrier": {"bar": "missed, with an error in a change of substrate of 0.80 eV, against a bar of 0.40 and 1.71 for predicting no change", "least_change_taken_as_resolved": "0.8 eV"}}, "failed": {"a barrier's change between two metals on one substrate": "an error of 0.44 eV, against a bar of 0.40 and 0.38 for predicting no change", "work of separation": "an error in a change of 1.04 J/m², against a bar of 0.45 and 0.54 for predicting no change"}}, "known_limit": "Against measurements of liquid metals on crystals with a gap, this method's works of separation did worse than predicting no change. They are those of ideal, clean faces, and can be many times the measured ones, above all on diamond, SiC and nitrides.", "warnings": ["Nothing tests how far the two crystals would react in time, or whether this interface could be grown. Other faces, endings or oxygen contents can give very different values."], "substrate": {"formula": "Sn2S3", "space_group": "Pnma", "lattice_lengths_A": [8.954, 3.755, 14.103], "face": "(101)", "cells_in_the_ending": 1, "outer_planes_before_relaxing": "Sn, S at 1.1 Å, SnS₂ at 2.4 Å", "on_the_relaxed_bare_face": "each element's outermost atom lies at a depth of 0.0 Å for Sn and 0.9 Å for S", "hse06_gap_eV": 1.22, "r2scan_rvv10_gap_without_spin_orbit_coupling_eV": 0.81, "spin_orbit_coupling_included": true, "bare_ionisation_energy_eV": 5.07, "bare_electron_affinity_eV": 3.85}, "film": {"formula": "ScGe2", "space_group": "Cmcm", "lattice_lengths_A": [3.868, 14.955, 3.777], "face": "(021)", "cells_in_the_ending": 1, "outer_planes_before_relaxing": "Ge, Ge at 0.4 Å, Sc at 1.1 Å, Sc at 1.4 Å", "on_the_relaxed_bare_face": "each element's outermost atom lies at a depth of 0.0 Å for Ge and 1.0 Å for Sc", "note": "The lattice lengths are the unstrained crystal's, and the bare levels the strained film's.", "bare_work_function_eV": 4.68}, "fit": "2 cells of ScGe₂(021) on 1 of Sn₂S₃(101), with [100] along [010], in 62.7 Å² and 108 atoms; the film is strained by −0.3% and −2.9% in the plane and +1.1% along its normal", "values": {"electron_barrier_eV": 0.64, "hole_barrier_eV": 0.58, "work_of_separation_J_per_m2": 0.43, "shortest_distance_across_A": 2.87, "interface_dipole_eV": 0.19}, "standard_errors": {}, "definitions": {"electron_barrier_eV": "The substrate's conduction edge less the Fermi level.", "hole_barrier_eV": "The Fermi level less the substrate's valence edge.", "work_of_separation_J_per_m2": "The energy to part the interface into two relaxed slabs, with the film still strained.", "shortest_distance_across_A": "The shortest distance between an atom of the substrate and one of the film.", "interface_dipole_eV": "How far joining raises the film's levels against the substrate's, from where a common vacuum level puts them."}, "search": ["the learned potential PET-MAD, with D3's dispersion, relaxed 32 placings, and has a work of separation of 0.45 J/m² for this one", "Sn₂S₃ ends, before relaxing and in one cell of its face, in Sn, S at 1.1 Å, SnS₂ at 2.4 Å", "ScGe₂ ends, before relaxing and in one cell of its face, in Ge, Ge at 0.4 Å, Sc at 1.1 Å, Sc at 1.4 Å"], "other_endings": [], "bonding": "shortest distance across 2.87 Å (Sc–Sn, the film's atom first); contacts within 1.17 times their covalent radii and 0.7 Å of both atoms' shortest: Sc–Sn 1.6 per nm² at 2.87 Å, Ge–Sn 1.6 per nm² at 2.98 Å", "structure": {"cell_A": [[3.755, 0.0, 0.0], [0.0, 16.705, 0.0], [0.0, 0.0, 51.84]], "symbols": "Sn S S S Sn Sn S Sn S S S S Sn S Sn Sn S S Sn S S Sn S S Sn Sn S Sn S S S S Sn S Sn Sn S S Sn S S Sn S S Sn Sn S Sn S S S S Sn S Sn Sn S S S Sn Ge Ge Sc Sc Ge Ge Ge Ge Sc Sc Ge Ge Ge Ge Sc Sc Ge Ge Ge Ge Sc Sc Ge Ge Ge Ge Sc Sc Ge Ge Ge Ge Sc Sc Ge Ge Ge Ge Sc Sc Ge Ge Ge Ge Sc Sc Ge Ge", "substrate_atoms": 60, "positions_from_the_learned_potential_A": [[0.95, 12.47, 6.58], [2.82, 10.97, 7.53], [0.94, 5.2, 8.76], [0.94, 13.75, 8.83], [0.94, 7.85, 9.02], [2.82, 12.24, 9.78], [2.82, 2.43, 10.38], [2.82, 4.97, 10.5], [0.94, 10.69, 10.67], [2.82, 7.53, 10.79], [0.94, 16.43, 11.93], [2.82, 13.38, 12.03], [0.94, 2.23, 12.17], [0.94, 4.82, 12.3], [0.94, 11.83, 12.99], [2.82, 16.04, 13.71], [2.82, 10.33, 13.87], [2.82, 2.07, 13.93], [0.94, 7.5, 14.0], [0.94, 13.15, 15.11], [2.82, 6.05, 15.14], [2.82, 11.69, 16.26], [0.94, 0.42, 16.32], [0.94, 8.87, 16.38], [0.94, 3.16, 16.54], [2.82, 7.37, 17.28], [2.82, 14.38, 17.95], [2.82, 0.25, 18.06], [0.94, 5.84, 18.25], [2.82, 2.74, 18.35], [0.94, 11.65, 19.46], [2.82, 8.56, 19.56], [0.94, 14.15, 19.75], [0.94, 0.02, 19.86], [0.94, 7.03, 20.53], [2.82, 11.24, 21.27], [2.82, 5.53, 21.43], [2.82, 13.98, 21.49], [0.94, 2.71, 21.56], [0.94, 8.35, 22.67], [2.82, 1.25, 22.7], [2.82, 6.89, 23.81], [0.94, 12.33, 23.88], [0.94, 4.07, 23.94], [0.94, 15.07, 24.1], [2.81, 2.58, 24.81], [2.81, 9.57, 25.61], [2.82, 12.17, 25.65], [0.93, 1.01, 25.74], [2.82, 14.68, 25.88], [0.93, 6.92, 27.26], [2.81, 3.73, 27.11], [0.94, 9.49, 27.43], [0.94, 12.02, 27.45], [0.93, 2.16, 27.96], [2.81, 6.69, 29.06], [2.81, 0.59, 28.89], [2.82, 9.32, 29.2], [0.92, 3.42, 30.17], [2.81, 1.88, 31.06], [0.85, 10.88, 45.26], [0.86, 14.7, 44.78], [2.73, 9.08, 44.15], [2.73, 12.65, 43.93], [2.73, 15.47, 43.21], [0.85, 10.73, 42.81], [0.85, 13.05, 41.86], [2.74, 8.02, 41.41], [2.73, 10.82, 40.73], [2.73, 14.43, 40.4], [0.85, 8.88, 39.73], [0.86, 12.31, 39.36], [0.86, 14.63, 38.4], [2.74, 9.7, 38.02], [2.73, 12.5, 37.35], [0.86, 7.77, 37.0], [0.86, 10.56, 36.32], [0.86, 13.84, 35.87], [2.73, 7.9, 34.92], [2.74, 11.45, 34.51], [2.74, 14.28, 33.78], [0.86, 9.5, 33.56], [0.86, 12.24, 32.94], [0.86, 16.1, 32.42], [2.73, 2.53, 45.26], [2.74, 6.35, 44.78], [0.85, 0.73, 44.15], [0.86, 4.3, 43.93], [0.86, 7.12, 43.21], [2.73, 2.38, 42.81], [2.73, 4.7, 41.86], [0.86, 16.37, 41.41], [0.86, 2.46, 40.73], [0.86, 6.08, 40.4], [2.73, 0.53, 39.73], [2.73, 3.96, 39.36], [2.73, 6.27, 38.4], [0.86, 1.35, 38.02], [0.86, 4.17, 37.37], [2.74, 16.11, 37.0], [2.74, 2.23, 36.45], [2.73, 5.6, 35.91], [0.86, 16.14, 34.92], [0.87, 3.1, 34.6], [0.86, 5.97, 33.85], [2.74, 1.13, 33.84], [2.74, 3.96, 33.16], [2.74, 7.69, 32.44]], "relaxed_positions_A": [[0.95, 12.47, 6.58], [2.82, 10.97, 7.53], [0.94, 5.2, 8.76], [0.94, 13.75, 8.83], [0.94, 7.85, 9.02], [2.82, 12.24, 9.78], [2.82, 2.43, 10.38], [2.82, 4.97, 10.5], [0.94, 10.69, 10.67], [2.82, 7.53, 10.79], [0.94, 16.43, 11.93], [2.82, 13.38, 12.03], [0.94, 2.23, 12.17], [0.94, 4.82, 12.3], [0.94, 11.83, 12.99], [2.82, 16.04, 13.71], [2.82, 10.33, 13.87], [2.82, 2.07, 13.93], [0.94, 7.5, 14.0], [0.94, 13.15, 15.11], [2.82, 6.05, 15.14], [2.82, 11.69, 16.26], [0.94, 0.42, 16.32], [0.94, 8.87, 16.38], [0.94, 3.16, 16.54], [2.82, 7.37, 17.28], [2.82, 14.38, 17.95], [2.82, 0.25, 18.06], [0.94, 5.84, 18.25], [2.82, 2.74, 18.35], [0.94, 11.65, 19.46], [2.82, 8.56, 19.56], [0.94, 14.15, 19.75], [0.94, 0.02, 19.86], [0.94, 7.03, 20.53], [2.82, 11.24, 21.27], [2.82, 5.53, 21.43], [2.82, 13.98, 21.49], [0.94, 2.71, 21.56], [0.94, 8.35, 22.67], [2.82, 1.25, 22.7], [2.82, 6.89, 23.81], [0.94, 12.33, 23.88], [0.94, 4.07, 23.94], [0.94, 15.07, 24.1], [2.81, 2.57, 24.81], [2.82, 9.58, 25.59], [2.82, 12.18, 25.65], [0.94, 1.0, 25.72], [2.82, 14.68, 25.9], [0.94, 6.93, 27.26], [2.81, 3.73, 27.09], [0.94, 9.48, 27.4], [0.94, 12.0, 27.45], [0.93, 2.15, 27.95], [2.82, 6.7, 29.05], [2.81, 0.6, 28.87], [2.82, 9.34, 29.17], [0.92, 3.45, 30.14], [2.81, 1.94, 31.06], [0.86, 10.86, 45.32], [0.87, 14.68, 44.84], [2.74, 9.07, 44.2], [2.74, 12.64, 43.99], [2.74, 15.46, 43.27], [0.86, 10.71, 42.86], [0.86, 13.03, 41.92], [2.74, 8.0, 41.47], [2.74, 10.8, 40.79], [2.74, 14.41, 40.45], [0.86, 8.87, 39.79], [0.86, 12.29, 39.42], [0.86, 14.61, 38.46], [2.74, 9.68, 38.08], [2.74, 12.5, 37.4], [0.86, 7.78, 37.05], [0.86, 10.58, 36.34], [0.86, 13.88, 35.92], [2.74, 7.94, 34.99], [2.74, 11.37, 34.45], [2.74, 14.29, 33.83], [0.86, 9.45, 33.53], [0.86, 12.3, 33.04], [0.87, 16.04, 32.51], [2.74, 2.51, 45.32], [2.74, 6.33, 44.84], [0.86, 0.71, 44.2], [0.86, 4.28, 43.99], [0.86, 7.1, 43.27], [2.74, 2.36, 42.86], [2.74, 4.68, 41.92], [0.87, 16.35, 41.47], [0.86, 2.45, 40.79], [0.86, 6.06, 40.45], [2.74, 0.51, 39.79], [2.74, 3.94, 39.42], [2.74, 6.26, 38.46], [0.87, 1.33, 38.08], [0.86, 4.17, 37.41], [2.74, 16.12, 37.06], [2.74, 2.25, 36.45], [2.74, 5.62, 35.96], [0.86, 16.18, 34.99], [0.87, 3.04, 34.61], [0.86, 5.97, 33.91], [2.74, 1.11, 33.81], [2.74, 3.98, 33.22], [2.74, 7.66, 32.53]], "largest_force_eV_per_A": 0.03}, "run_times": ["structure search with the learned potential PET-MAD and D3 (108 atoms): 336 s on 16 vCPUs (AMD EPYC).", "r²SCAN+rVV10 potentials and edges of a bulk crystal in our DFT code (20 atoms): 20 s on 16 vCPUs (AMD EPYC).", "HSE06 band edges of a bulk crystal in our DFT code (20 atoms): 7 s on 60 vCPUs (AMD EPYC).", "r²SCAN+rVV10 relaxation of a slab in our DFT code, 3 runs (48 to 108 atoms): 87 to 457 s each on 16 vCPUs (Intel Xeon).", "r²SCAN+rVV10 single point of a slab in our DFT code, 3 runs (48 to 108 atoms): 55 to 416 s each on 16 vCPUs (AMD EPYC, Intel Xeon)."]}